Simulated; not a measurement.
{"formula": "MgIr4Ga3", "space_group": "R-3m", "property": "Bader charges", "method": {"name": "r²SCAN, with Bader's analysis of the density", "program": "our DFT code", "known_error": "In our tests on over 100 crystals, our DFT code's and VASP's mean charges of an element differed by 0.01 e in the median, and by about 0.3 e at most, in perchlorates, where our DFT code's match a calculation with all the electrons."}, "notes": ["Sites are numbered by element in the order of the structure's list, and are given only where an element's atoms differ by 0.05 e or more.", "A Bader charge is not an oxidation state: in a salt it's usually smaller, and in an alloy it also counts how the atoms share the space.", "Our own script averages the atoms' charges, and gives any maximum of the density on a bond between two like atoms of a non-metal or metalloid to those atoms.", "Electrons between the atoms, as in an electride, count as an atom's unless the density has a maximum there.", "The values leave out spin–orbit coupling."], "structure": {"cell": {"a": 4.29, "c": 20.949}, "sites": [["Mg", "3a", 0, 0, 0], ["Ir", "6c", 0, 0, 0.128], ["Ir", "6c", 0, 0, 0.3783], ["Ga", "3b", 0, 0, 0.5], ["Ga", "6c", 0, 0, 0.2536]], "relaxed_in": "r²SCAN", "starting_structure": "a guess, made by putting other elements into another crystal's structure, and relaxing or resizing it with learned potentials"}, "values": {"mean_charges_e": {"Mg": 1.64, "Ir": -1.04, "Ga": 0.85}, "charges_of_unlike_sites_e": {"Ir1": -0.91, "Ir2": -1.18, "Ga1": 0.89, "Ga2": 0.83}, "mean_basin_volumes_Å3": {"Mg": 4.6, "Ir": 19.2, "Ga": 9.9}}, "ground_state": {"method": "r²SCAN", "program": "our DFT code", "energy_above_hull_meV_per_atom": 0, "magnetic_order": "none"}, "run_times": {"this_property": ["Our DFT code, r²SCAN single point with Bader charges (8 atoms, 864 k-points): 23 s on 4 vCPUs (AMD EPYC)."]}}